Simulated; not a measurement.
{"material": "Im-3m Cs(111) on P6₃/mmc Na₃P(0001)", "family": "metals on semiconductors and insulators", "design": {"substrate": "Na3P", "film": "Cs", "fit": 1}, "method": "One abrupt interface between two stoichiometric slabs in vacuum, at 0 K, with the film strained to the substrate. Indices are on the axes of each space group's standard setting. Each crystal was relaxed beforehand in r²SCAN+rVV10 in VASP. The learned potential PET-MAD ranked its faces and endings, and with D3 chose the arrangement, and but for magnetic metals and some other magnets set the film's thinning and inner displacements and each slab's far face, which DFT holds as they are. r²SCAN+rVV10 in our DFT code (PAW, 480 eV, dipole correction) relaxed up to 6 Å on each side of the interface, and the same atoms of each slab alone, for up to three pairs of endings. The values are those of the pair with the highest work of separation less the cost of its two cuts, which is the potential's less what the bare slabs gain in DFT. Band edges are those of the unstrained bulk crystals in HSE06, plus any spin–orbit shift from r²SCAN in VASP, lined up by the atoms' potentials in each slab's middle, and followed to the interface along any field there.", "check_against_measurements": {"summary": "The barriers were compared with published measurements on 249 pairs, whatever face was measured and with a pair's two barriers related by its measured gap, and were 0.45 eV off for electrons and 0.53 for holes (root mean square), with the largest misses on wide gaps. Their differences between two substrates under one metal beat predicting none, though for electrons only narrowly without the gaps of over 5 eV, but those between two metals on one substrate didn't: they were 0.44 eV off against 0.38, though 70% of those measured at 0.2 eV or more had the right sign. The works were compared with those of 62 pairs, mostly from liquid drops on ceramics or glass and then raised by 28% (the median by which the solid metals' calculated surface energies exceed their liquids' measured surface tensions), and were 0.76 J/m² too high on average, most of all on nitrides, SiC and diamond, and their differences were worse than predicting none (1.04 against 0.54 J/m²). The dipole is unchecked. Where two metals' barriers were calculated to differ by 0.65 eV or more, the measured difference was typically a third of that, so a ranking of metals is the calculation's, and may not hold in real contacts. The 25 electron barriers that were calculated at 0.6 eV or less, with 1.5 eV or more for holes, were 0.5 eV too low on average. About a fifth of the library was added after this comparison: most of its magnets, ordered alloys and semimetals, every crystal of over 24 atoms, and those with Pr, Nd or a noble gas. Eleven electron barriers with those metals, seven of them Cr's, were then 0.77 eV off, or 0.43 without Cr on BN, which was 2.2 eV too low. Three more were stopped unfinished.", "properties": {"electron barrier": {"bar": "missed, with an error in a change of substrate of 0.63 eV, against a bar of 0.40 and 1.31 for predicting no change", "least_change_taken_as_resolved": "0.65 eV"}, "hole barrier": {"bar": "missed, with an error in a change of substrate of 0.80 eV, against a bar of 0.40 and 1.71 for predicting no change", "least_change_taken_as_resolved": "0.8 eV"}}, "failed": {"a barrier's change between two metals on one substrate": "an error of 0.44 eV, against a bar of 0.40 and 0.38 for predicting no change", "work of separation": "an error in a change of 1.04 J/m², against a bar of 0.45 and 0.54 for predicting no change"}}, "known_limit": "Against measurements of liquid metals on crystals with a gap, this method's works of separation did worse than predicting no change. They are those of ideal, clean faces, and can be many times the measured ones, above all on diamond, SiC and nitrides.", "warnings": ["Nothing tests how far the two crystals would react in time, or whether this interface could be grown. Other faces, endings or oxygen contents can give very different values."], "caution": "Some of these results are doubtful; see the notes after them.", "substrate": {"formula": "Na3P", "space_group": "P6_3/mmc", "lattice_lengths_A": [4.899, 4.899, 8.735], "face": "(0001)", "cells_in_the_ending": 1, "outer_planes_before_relaxing": "Na, NaP at 1.5 Å, Na at 2.9 Å", "on_the_relaxed_bare_face": "each element's outermost atom lies at a depth of 0.0 Å for Na and 1.4 Å for P", "hse06_gap_eV": 1.16, "r2scan_rvv10_gap_without_spin_orbit_coupling_eV": 1.0, "spin_orbit_coupling_included": false, "bare_ionisation_energy_eV": 3.0, "bare_electron_affinity_eV": 1.84}, "film": {"formula": "Cs", "space_group": "Im-3m", "lattice_lengths_A": [6.161, 6.161, 6.161], "face": "(111)", "cells_in_the_ending": 1, "outer_planes_before_relaxing": "Cs, Cs at 1.8 Å", "note": "The lattice lengths are the unstrained crystal's, and the bare levels the strained film's.", "bare_work_function_eV": 2.03}, "fit": "1 cell of Cs(111) on 3 of Na₃P(0001), with [1-10] along [1-100], in 62.4 Å² and 79 atoms; the film is strained by −2.6% and −2.6% in the plane and +2.8% along its normal", "values": {"electron_barrier_eV": -0.18, "hole_barrier_eV": 1.34, "work_of_separation_J_per_m2": 0.21, "shortest_distance_across_A": 3.58, "interface_dipole_eV": 0.38}, "standard_errors": {"electron_barrier_eV": 0.2, "hole_barrier_eV": 0.2, "interface_dipole_eV": 0.2}, "definitions": {"electron_barrier_eV": "The substrate's conduction edge less the Fermi level.", "hole_barrier_eV": "The Fermi level less the substrate's valence edge.", "work_of_separation_J_per_m2": "The energy to part the interface into two relaxed slabs, with the film still strained.", "shortest_distance_across_A": "The shortest distance between an atom of the substrate and one of the film.", "interface_dipole_eV": "How far joining raises the film's levels against the substrate's, from where a common vacuum level puts them.", "standard_errors": "Rough allowances for tied endings, a field in a slab, charge in r²SCAN's bands or a semimetal's gap on the k-mesh. They aren't statistical, and leave out the method's own error."}, "search": ["the learned potential PET-MAD, with D3's dispersion, relaxed 32 placings, and has a work of separation of 0.20 J/m² for this one", "Na₃P ends, before relaxing and in one cell of its face, in Na, NaP at 1.5 Å, Na at 2.9 Å"], "other_endings": [], "bonding": "shortest distance across 3.58 Å (Cs–P, the film's atom first); contacts within 1.17 times their covalent radii and 0.7 Å of both atoms' shortest: Cs–P 3.2 per nm² at 3.58–4.08 Å, Cs–Na 9.6 per nm² at 3.79–4.08 Å", "structure": {"cell_A": [[0.0, 8.485, 0.0], [-7.349, -4.243, 0.0], [0.0, 0.0, 50.4]], "symbols": "Na Na P Na Na Na P Na Na Na P Na Na Na P Na Na Na P Na Na Na P Na Na Na P Na Na Na P Na Na Na P Na Na Na P Na Na Na P Na Na Na P Na Na Na P Na Na Na P Na Na Na P Na Na Na P Na Na Na P Na Na Na P Na Cs Cs Cs Cs Cs Cs Cs", "substrate_atoms": 72, "positions_from_the_learned_potential_A": [[-2.45, 1.42, 6.78], [-4.9, 0.0, 8.26], [-4.9, 2.83, 8.19], [-2.46, 1.41, 9.71], [-4.91, 2.83, 11.1], [-4.9, -0.0, 12.57], [-2.45, 1.41, 12.57], [-4.9, 2.83, 14.04], [-2.45, 1.41, 15.47], [-4.9, -0.0, 16.94], [-4.9, 2.83, 16.94], [-2.45, 1.41, 18.41], [-4.9, 2.83, 19.83], [-4.9, -0.0, 21.3], [-2.45, 1.41, 21.3], [-4.9, 2.83, 22.78], [-2.45, 1.41, 24.2], [-4.9, -0.0, 25.67], [-4.9, 2.83, 25.67], [-2.41, 1.42, 27.07], [-4.85, 2.7, 28.49], [-4.96, -0.02, 30.08], [-2.45, 1.42, 29.94], [-4.64, 2.84, 31.36], [-4.9, -2.82, 6.78], [-7.35, 4.24, 8.26], [-0.0, 2.83, 8.19], [-4.91, -2.83, 9.71], [-0.01, 2.83, 11.1], [0.0, 0.0, 12.57], [-4.9, -2.83, 12.57], [-7.35, -1.41, 14.04], [-4.9, -2.83, 15.47], [0.0, 0.0, 16.94], [-7.35, -1.41, 16.94], [-4.9, -2.83, 18.41], [-7.35, -1.41, 19.83], [0.0, 0.0, 21.3], [-4.9, -2.83, 21.3], [-7.35, -1.41, 22.78], [-4.9, -2.83, 24.2], [0.0, 0.0, 25.67], [-7.35, -1.41, 25.67], [-4.9, 5.63, 27.2], [-0.02, 2.88, 28.51], [-7.28, 4.21, 29.89], [-4.89, -2.82, 30.24], [-0.2, 2.56, 31.4], [-7.35, 1.42, 6.78], [-2.45, 4.24, 8.26], [-2.45, -1.41, 8.19], [-0.01, 5.65, 9.71], [-2.46, -1.41, 11.1], [-2.45, 4.24, 12.57], [0.0, 5.66, 12.57], [-2.45, 7.07, 14.04], [0.0, 5.66, 15.47], [-2.45, 4.24, 16.94], [-2.45, 7.07, 16.94], [0.0, 5.66, 18.41], [-2.45, 7.07, 19.83], [-2.45, 4.24, 21.3], [0.0, 5.66, 21.3], [-2.45, 7.07, 22.78], [0.0, 5.66, 24.2], [-2.45, 4.24, 25.67], [-2.45, 7.07, 25.67], [-0.02, 5.68, 27.15], [-2.48, -1.35, 28.49], [-2.43, 4.31, 29.95], [-7.34, 1.43, 30.12], [-2.47, -1.18, 31.37], [-0.28, 6.24, 43.62], [-2.73, 1.98, 41.86], [-5.18, -2.25, 40.1], [-0.28, 6.22, 38.21], [-2.5, 1.57, 36.1], [-4.84, 5.64, 34.23], [-7.29, 1.37, 33.69]], "relaxed_positions_A": [[-2.45, 1.42, 6.78], [-4.9, 0.0, 8.26], [-4.9, 2.83, 8.19], [-2.46, 1.41, 9.71], [-4.91, 2.83, 11.1], [-4.9, 0.0, 12.57], [-2.45, 1.41, 12.57], [-4.9, 2.83, 14.04], [-2.45, 1.41, 15.47], [-4.9, 0.0, 16.94], [-4.9, 2.83, 16.94], [-2.45, 1.41, 18.41], [-4.9, 2.83, 19.83], [-4.9, 0.0, 21.3], [-2.45, 1.41, 21.3], [-4.9, 2.83, 22.78], [-2.45, 1.41, 24.2], [-4.9, 0.0, 25.67], [-4.9, 2.83, 25.67], [-2.42, 1.42, 27.09], [-4.85, 2.71, 28.54], [-4.98, -0.02, 30.15], [-2.46, 1.41, 29.92], [-4.59, 2.84, 31.47], [-4.9, -2.82, 6.78], [-7.35, 4.24, 8.26], [-0.0, 2.83, 8.19], [-4.91, -2.83, 9.71], [-0.01, 2.83, 11.1], [0.0, 0.0, 12.57], [-4.9, -2.83, 12.57], [-7.35, -1.41, 14.04], [-4.9, -2.83, 15.47], [0.0, 0.0, 16.94], [-7.35, -1.41, 16.94], [-4.9, -2.83, 18.41], [-7.35, -1.41, 19.83], [0.0, 0.0, 21.3], [-4.9, -2.83, 21.3], [-7.35, -1.41, 22.78], [-4.9, -2.83, 24.2], [0.0, 0.0, 25.67], [-7.35, -1.41, 25.67], [-4.91, 5.63, 27.22], [-0.02, 2.87, 28.56], [-7.27, 4.2, 29.94], [-4.89, -2.82, 30.24], [-0.26, 2.49, 31.5], [-7.35, 1.42, 6.78], [-2.45, 4.24, 8.26], [-2.45, -1.41, 8.19], [-0.01, 5.65, 9.71], [-2.46, -1.41, 11.1], [-2.45, 4.24, 12.57], [0.0, 5.66, 12.57], [-2.45, 7.07, 14.04], [0.0, 5.66, 15.47], [-2.45, 4.24, 16.94], [-2.45, 7.07, 16.94], [0.0, 5.66, 18.41], [-2.45, 7.07, 19.83], [-2.45, 4.24, 21.3], [0.0, 5.66, 21.3], [-2.45, 7.07, 22.78], [0.0, 5.66, 24.2], [-2.45, 4.24, 25.67], [-2.45, 7.07, 25.67], [-0.02, 5.68, 27.17], [-2.49, -1.35, 28.54], [-2.43, 4.32, 30.02], [-7.35, 1.43, 30.13], [-2.46, -1.12, 31.45], [-0.2, 6.08, 43.7], [-2.65, 1.83, 41.93], [-5.09, -2.41, 40.17], [-0.2, 6.07, 38.28], [-2.52, 1.6, 36.29], [-4.87, 5.73, 34.31], [-7.31, 1.38, 33.71]], "largest_force_eV_per_A": 0.039}, "notes_on_the_results": {"warnings": ["The Fermi level has reached r²SCAN's own conduction band, whose carriers hold it back, so the barriers are less sure. The edges are read just behind the relaxed atoms.", "A negative barrier's size isn't reliable, since the edges were corrected after the charge had settled, and the k-mesh misses the band's extremum. It means that there is little or no barrier, and that the other is about the gap.", "In the joined cell, through much of the slab of Cs, some distances between neighbours have changed by about 0.3 Å beyond any strain, so it may no longer have the structure that is named."]}, "run_times": ["structure search with the learned potential PET-MAD and D3 (79 atoms): 112 s on 16 vCPUs (AMD EPYC).", "r²SCAN+rVV10 potentials and edges of a bulk crystal in our DFT code (8 atoms): 24 s on 16 vCPUs (Intel Xeon).", "HSE06 band edges of a bulk crystal in our DFT code (8 atoms): 6 s on 16 vCPUs (AMD EPYC).", "r²SCAN+rVV10 relaxation of a slab in our DFT code, 2 runs (7 to 79 atoms): 40 to 362 s each on 16 vCPUs (Intel Xeon).", "r²SCAN+rVV10 single point of a slab in our DFT code, 2 runs (7 to 79 atoms): 32 to 742 s each on 16 vCPUs (Intel Xeon).", "r²SCAN+rVV10 relaxation of a slab in our DFT code (72 atoms): 45 s on 16 vCPUs (Intel Xeon).", "r²SCAN+rVV10 single point of a slab in our DFT code (72 atoms): 77 s on 16 vCPUs (Intel Xeon)."]}